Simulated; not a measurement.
{"material": "P2₁3 ZrOS(100) on Cmce LaOS(201)", "family": "junctions of semiconductors and insulators", "design": {"substrate": "LaOS", "film": "ZrOS", "fit": 1}, "method": "One abrupt interface between two stoichiometric slabs in vacuum, at 0 K, with the film strained to the substrate. Indices are on the axes of each space group's standard setting. Each crystal was relaxed beforehand in r²SCAN+rVV10 in VASP. The learned potential PET-MAD ranked its faces and endings, and with D3 chose the arrangement, and but for magnetic metals and some other magnets set the film's thinning and inner displacements and each slab's far face, which DFT holds as they are. r²SCAN+rVV10 in our DFT code (PAW, 480 eV, dipole correction) relaxed up to 6 Å on each side of the interface, and the same atoms of each slab alone, for up to three pairs of endings. The values are those of the pair with the highest work of separation less the cost of its two cuts, which is the potential's less what the bare slabs gain in DFT. Band edges are those of the unstrained bulk crystals in HSE06, plus any spin–orbit shift from r²SCAN in VASP, lined up by the atoms' potentials in each slab's middle, and followed to the interface along any field there.", "check_against_measurements": {"summary": "The valence offsets were compared with published measurements on 103 pairs, whatever face was measured, and the conduction offsets on 40, many of them derived from measured gaps. They were 0.91 and 0.93 eV off (root mean square). Half of the valence offsets were within 0.38 eV, but 19 missed by over 1 eV, and the worst by 3.9 eV. Sorted afterwards, those with a face that is said to be made neutral by a partly filled plane, or with a warning of a field, did no better than predicting no change, and those with a gap of over 6 eV were about 1.2 eV off. The work and the dipole are unchecked. About a fifth of the library was added after this comparison: most of its magnets, ordered alloys and semimetals, every crystal of over 24 atoms, and those with Pr, Nd or a noble gas.", "properties": {"valence offset": {"bar": "missed, with a mean error in a change of 0.92 eV, against a bar of 0.35 and 1.76 for predicting no change", "least_change_taken_as_resolved": "0.95 eV"}, "conduction offset": {"bar": "missed, with a mean error in a change of 0.70 eV, against a bar of 0.35 and 1.42 for predicting no change", "least_change_taken_as_resolved": "0.95 eV"}}}, "known_limit": "Our DFT code often warns that a k-mesh, which is shifted off Γ, lacks the crystal's symmetry. For 107 bulk crystals with that warning, the HSE06 gaps were within 0.1 eV of VASP's. Its effect on the slabs is untested.", "warnings": ["Nothing tests how far the two crystals would react in time, or whether this interface could be grown. Other faces, endings or oxygen contents can give very different values."], "caution": "Some of these results are doubtful; see the notes after them.", "substrate": {"formula": "LaOS", "space_group": "Cmce", "lattice_lengths_A": [13.189, 5.927, 5.923], "face": "(201)", "cells_in_the_ending": 1, "outer_planes_before_relaxing": "O, LaS at 0.4 Å, LaS at 1.8 Å, O₂ at 2.2 Å (the cut goes through a plane of O₂, and leaves it partly filled, with O)", "on_the_relaxed_bare_face": "each element's outermost atom lies at a depth of 0.0 Å for S, 0.1 Å for O and 0.4 Å for La", "hse06_gap_eV": 2.51, "r2scan_rvv10_gap_without_spin_orbit_coupling_eV": 1.82, "spin_orbit_coupling_included": true, "bare_ionisation_energy_eV": 4.65, "bare_electron_affinity_eV": 2.13}, "film": {"formula": "ZrOS", "space_group": "P2_13", "lattice_lengths_A": [5.708, 5.708, 5.708], "face": "(100)", "cells_in_the_ending": 1, "outer_planes_before_relaxing": "OS, Zr at 0.5 Å, Zr at 1.4 Å, OS at 1.9 Å", "on_the_relaxed_bare_face": "each element's outermost atom lies at a depth of 0.0 Å for O, 0.0 Å for S and 0.7 Å for Zr", "note": "The lattice lengths are the unstrained crystal's, and the bare levels the strained film's.", "hse06_gap_eV": 3.48, "r2scan_rvv10_gap_without_spin_orbit_coupling_eV": 2.82, "spin_orbit_coupling_included": true, "bare_ionisation_energy_eV": 6.85, "bare_electron_affinity_eV": 3.37}, "fit": "3 cells of ZrOS(100) on 2 of LaOS(201), with [010] along [010], in 105.1 Å² and 234 atoms; the film is strained by +3.8% and +3.5% in the plane and −3.5% along its normal", "values": {"valence_offset_eV": -1.64, "conduction_offset_eV": -0.67, "work_of_separation_J_per_m2": 1.69, "shortest_distance_across_A": 1.95, "interface_dipole_eV": 0.56, "alignment": "staggered (type II), with the lower conduction edge in ZrOS and the higher valence edge in LaOS"}, "standard_errors": {"work_of_separation_J_per_m2": 0.09, "valence_offset_eV": 0.31, "conduction_offset_eV": 0.31, "interface_dipole_eV": 0.08, "shortest_distance_across_A": 0.01}, "definitions": {"valence_offset_eV": "The film's valence edge less the substrate's.", "conduction_offset_eV": "The film's conduction edge less the substrate's.", "work_of_separation_J_per_m2": "The energy to part the interface into two relaxed slabs, with the film still strained.", "shortest_distance_across_A": "The shortest distance between an atom of the substrate and one of the film.", "interface_dipole_eV": "How far joining raises the film's levels against the substrate's, from where a common vacuum level puts them.", "standard_errors": "Rough allowances for tied endings, a field in a slab, charge in r²SCAN's bands or a semimetal's gap on the k-mesh. They aren't statistical, and leave out the method's own error."}, "search": ["the learned potential PET-MAD, with D3's dispersion, relaxed 96 placings of 3 pairs of endings, and has a work of separation of 1.62 J/m² for this one", "LaOS ends, before relaxing and in one cell of its face, in O, LaS at 0.4 Å, LaS at 1.8 Å, O₂ at 2.2 Å (the cut goes through a plane of O₂, and leaves it partly filled, with O)", "ZrOS ends, before relaxing and in one cell of its face, in OS, Zr at 0.5 Å, Zr at 1.4 Å, OS at 1.9 Å", "ZrOS is chiral, and the search may have laid it in either hand"], "other_endings": ["in the same DFT with ZrOS ending in Zr, OS at 0.5 Å, OS at 1.5 Å, Zr at 2.0 Å, which ranks 0.02 J/m² behind: valence offset −1.03 eV, conduction offset −0.06 eV, dipole +0.72 eV and work of separation 1.51 J/m², with a bare ionisation energy of 6.40 eV for ZrOS and Zr–O nearest across (its joined cell's furthest atom, of O, moved 3.68 Å; less sure, for a rearranged joined cell and a rearranged bare slab)", "in the same DFT with ZrOS ending in S, O at 1.0 Å, Zr at 1.5 Å, Zr at 2.3 Å, which ranks 0.12 J/m² behind: valence offset −1.50 eV, conduction offset −0.54 eV, dipole +1.71 eV and work of separation 1.51 J/m², with a bare ionisation energy of 7.86 eV for ZrOS and Zr–O nearest across (its joined cell's furthest atom, of O, moved 1.77 Å; less sure, for a rearranged joined cell, a rearranged bare slab and the start of a reaction or of mixing)", "another pair of endings ties with the first, in this ranking or in the potential's alone, so its values could have come first"], "bonding": "shortest distance across 1.95 Å (Zr–O, the film's atom first); contacts within 1.17 times their covalent radii and 0.7 Å of both atoms' shortest: Zr–O 1.9 per nm² at 1.95–1.97 Å, O–La 3.8 per nm² at 2.36–2.99 Å, Zr–S 1.9 per nm² at 2.59–2.67 Å, S–La 7.6 per nm² at 2.88–3.38 Å", "structure": {"cell_A": [[5.927, 0.0, 0.0], [0.0, 17.728, 0.0], [0.0, 0.0, 53.76]], "symbols": "O La S S La O O La S S La O O La S S La O O La S S La O O La S S La O O La S S La O O La S S La O O La S S La O O La S S La O O La S S La O O La S S La O O La S S La O O La S S La O O La S S La O O La S S La O O La S S La O O La S S La O O La S S La O S O Zr Zr O S S O Zr Zr O S S O Zr Zr O S S O Zr Zr O S S O Zr Zr O S S O Zr Zr O S S O Zr Zr O S S O Zr Zr O S S O Zr Zr O S S O Zr Zr O S S O Zr Zr O S S O Zr Zr O S S O Zr Zr O S S O Zr Zr O S S O Zr Zr O S S O Zr Zr O S S O Zr Zr O S S O Zr Zr O S S O Zr Zr O S S O Zr Zr O S S O Zr Zr O S", "substrate_atoms": 108, "positions_from_the_learned_potential_A": [[1.78, 4.88, 7.5], [0.29, 3.35, 7.9], [4.67, 0.84, 7.4], [3.1, 9.41, 8.93], [2.88, 5.38, 9.29], [1.63, 3.46, 9.79], [4.57, 3.62, 9.52], [3.19, 1.59, 9.95], [0.79, 7.49, 10.17], [5.17, 6.52, 11.24], [0.09, 3.4, 11.57], [1.58, 1.47, 11.8], [4.52, 1.61, 11.88], [2.97, 8.54, 12.15], [2.23, 5.52, 12.37], [3.7, 4.49, 13.48], [2.96, 1.43, 13.71], [4.41, 8.43, 14.03], [1.45, 8.43, 14.03], [5.93, 6.57, 14.34], [0.74, 3.5, 14.58], [5.19, 2.51, 15.68], [2.96, 8.31, 15.92], [4.48, 6.45, 16.23], [1.51, 6.45, 16.23], [2.96, 4.59, 16.55], [2.22, 1.52, 16.78], [3.7, 0.53, 17.88], [5.93, 6.34, 18.12], [4.41, 4.47, 18.43], [1.45, 4.47, 18.43], [5.93, 2.61, 18.75], [3.7, 8.41, 18.99], [2.22, 7.42, 20.09], [2.96, 4.36, 20.32], [4.48, 2.49, 20.64], [1.51, 2.49, 20.64], [2.96, 0.63, 20.95], [5.19, 6.43, 21.19], [0.72, 5.43, 22.33], [0.01, 2.38, 22.52], [4.42, 0.47, 22.8], [1.47, 0.51, 22.82], [2.95, 7.51, 23.16], [3.72, 4.53, 23.36], [2.17, 3.55, 24.39], [3.0, 0.41, 24.66], [1.45, 7.23, 25.07], [4.46, 7.41, 25.07], [5.85, 5.5, 25.44], [5.06, 2.54, 25.36], [0.63, 1.42, 26.32], [2.94, 7.45, 26.9], [4.74, 6.12, 27.74], [4.74, 13.74, 7.5], [3.26, 12.21, 7.9], [1.7, 9.71, 7.4], [0.14, 0.54, 8.93], [5.84, 14.24, 9.29], [4.6, 12.33, 9.79], [1.6, 12.49, 9.52], [0.23, 10.46, 9.95], [3.75, 16.35, 10.17], [2.21, 15.38, 11.24], [3.06, 12.27, 11.57], [4.54, 10.33, 11.8], [1.56, 10.48, 11.88], [0.01, 17.4, 12.15], [5.19, 14.38, 12.37], [0.74, 13.36, 13.48], [5.93, 10.29, 13.71], [1.45, 17.29, 14.03], [4.41, 17.29, 14.03], [2.96, 15.43, 14.34], [3.7, 12.37, 14.58], [2.22, 11.38, 15.68], [5.93, 17.18, 15.92], [1.51, 15.31, 16.23], [4.48, 15.31, 16.23], [5.93, 13.45, 16.55], [5.19, 10.39, 16.78], [0.74, 9.4, 17.88], [2.96, 15.2, 18.12], [1.45, 13.34, 18.43], [4.41, 13.34, 18.43], [2.96, 11.47, 18.75], [0.74, 17.27, 18.99], [5.19, 16.28, 20.09], [5.93, 13.22, 20.32], [1.51, 11.36, 20.64], [4.48, 11.36, 20.64], [5.93, 9.49, 20.95], [2.22, 15.29, 21.19], [3.68, 14.28, 22.33], [2.98, 11.27, 22.57], [1.43, 9.37, 22.9], [4.41, 9.38, 22.87], [0.01, 16.31, 23.06], [0.79, 13.33, 23.36], [5.18, 12.42, 24.47], [0.0, 9.35, 24.79], [4.56, 16.12, 24.97], [1.56, 16.16, 24.88], [2.91, 14.42, 25.53], [2.27, 11.51, 25.58], [3.85, 10.72, 26.71], [0.08, 16.36, 26.75], [1.14, 14.28, 27.31], [2.24, 7.01, 46.35], [5.2, 6.17, 46.36], [3.75, 5.11, 45.65], [0.02, 7.57, 45.12], [4.34, 9.06, 44.91], [1.39, 4.04, 44.74], [4.39, 6.16, 43.55], [1.28, 7.06, 43.56], [2.95, 8.4, 43.4], [1.01, 5.39, 42.37], [2.6, 4.07, 42.03], [5.42, 9.03, 41.95], [2.47, 6.96, 40.99], [5.55, 5.97, 40.93], [3.94, 4.64, 40.48], [0.03, 7.59, 39.68], [4.35, 8.92, 39.23], [1.5, 4.0, 39.17], [4.46, 6.06, 38.23], [1.39, 7.05, 38.18], [2.99, 8.38, 37.73], [0.98, 5.43, 36.92], [2.59, 4.1, 36.47], [5.44, 9.01, 36.42], [2.47, 6.96, 35.47], [5.55, 5.97, 35.42], [3.94, 4.64, 34.97], [0.03, 7.59, 34.17], [4.35, 8.92, 33.72], [1.5, 4.0, 33.66], [4.4, 6.08, 32.79], [1.37, 7.04, 32.67], [2.97, 8.36, 32.25], [1.03, 5.34, 31.48], [2.66, 4.06, 30.96], [5.39, 9.06, 31.06], [2.39, 6.92, 29.98], [5.48, 5.85, 30.18], [4.0, 4.61, 29.39], [5.69, 7.52, 28.97], [4.1, 8.69, 28.57], [1.74, 4.35, 27.96], [2.24, 1.1, 46.35], [5.2, 0.26, 46.36], [3.75, 16.93, 45.65], [0.02, 1.66, 45.12], [4.34, 3.15, 44.91], [1.39, 15.86, 44.74], [4.39, 0.25, 43.55], [1.28, 1.15, 43.56], [2.95, 2.49, 43.4], [1.01, 17.2, 42.37], [2.6, 15.89, 42.03], [5.42, 3.12, 41.95], [2.47, 1.05, 40.99], [5.55, 0.06, 40.93], [3.94, 16.46, 40.48], [0.03, 1.68, 39.68], [4.35, 3.01, 39.23], [1.5, 15.82, 39.17], [4.46, 0.15, 38.23], [1.39, 1.14, 38.18], [2.99, 2.47, 37.73], [0.98, 17.24, 36.92], [2.59, 15.92, 36.47], [5.44, 3.1, 36.42], [2.47, 1.05, 35.47], [5.55, 0.06, 35.42], [3.94, 16.46, 34.97], [0.03, 1.68, 34.17], [4.35, 3.01, 33.72], [1.5, 15.82, 33.66], [4.5, 0.11, 32.63], [1.4, 1.12, 32.68], [3.0, 2.47, 32.24], [1.01, 17.31, 31.35], [2.56, 15.9, 30.89], [5.53, 3.06, 31.03], [2.62, 1.14, 30.01], [5.76, 17.71, 29.59], [4.04, 16.56, 29.6], [0.46, 2.3, 28.77], [4.75, 3.17, 28.24], [2.98, 17.16, 27.43], [2.24, 12.92, 46.35], [5.2, 12.08, 46.36], [3.75, 11.02, 45.65], [0.02, 13.48, 45.12], [4.34, 14.97, 44.91], [1.39, 9.95, 44.74], [4.39, 12.07, 43.55], [1.28, 12.97, 43.56], [2.95, 14.31, 43.4], [1.01, 11.29, 42.37], [2.6, 9.98, 42.03], [5.42, 14.94, 41.95], [2.47, 12.87, 40.99], [5.55, 11.88, 40.93], [3.94, 10.55, 40.48], [0.03, 13.5, 39.68], [4.35, 14.83, 39.23], [1.5, 9.91, 39.17], [4.46, 11.97, 38.23], [1.39, 12.96, 38.18], [2.99, 14.29, 37.73], [0.98, 11.33, 36.92], [2.59, 10.01, 36.47], [5.44, 14.92, 36.42], [2.47, 12.87, 35.47], [5.55, 11.88, 35.42], [3.94, 10.55, 34.97], [0.03, 13.5, 34.17], [4.35, 14.83, 33.72], [1.5, 9.91, 33.66], [4.46, 11.98, 32.67], [1.4, 12.93, 32.64], [2.97, 14.28, 32.23], [0.95, 11.31, 31.38], [2.49, 9.97, 30.87], [5.55, 14.91, 30.99], [2.49, 12.83, 29.87], [5.57, 11.75, 29.69], [3.92, 10.45, 29.46], [0.1, 13.6, 28.82], [4.65, 14.97, 28.27], [0.93, 9.22, 27.64]], "relaxed_positions_A": [[1.78, 4.88, 7.5], [0.29, 3.35, 7.9], [4.67, 0.84, 7.4], [3.1, 9.41, 8.93], [2.88, 5.38, 9.29], [1.63, 3.46, 9.79], [4.57, 3.62, 9.52], [3.19, 1.59, 9.95], [0.79, 7.49, 10.17], [5.17, 6.52, 11.24], [0.09, 3.4, 11.57], [1.58, 1.47, 11.8], [4.52, 1.61, 11.88], [2.97, 8.54, 12.15], [2.23, 5.52, 12.37], [3.7, 4.49, 13.48], [2.96, 1.43, 13.71], [4.41, 8.43, 14.03], [1.45, 8.43, 14.03], [5.93, 6.57, 14.34], [0.74, 3.5, 14.58], [5.19, 2.51, 15.68], [2.96, 8.31, 15.92], [4.48, 6.45, 16.23], [1.51, 6.45, 16.23], [2.96, 4.59, 16.55], [2.22, 1.52, 16.78], [3.7, 0.53, 17.88], [5.93, 6.34, 18.12], [4.41, 4.47, 18.43], [1.45, 4.47, 18.43], [5.93, 2.61, 18.75], [3.7, 8.41, 18.99], [2.22, 7.42, 20.09], [2.96, 4.36, 20.32], [4.48, 2.49, 20.64], [1.51, 2.49, 20.64], [2.96, 0.63, 20.95], [5.19, 6.43, 21.19], [0.69, 5.43, 22.34], [0.0, 2.35, 22.52], [4.4, 0.47, 22.84], [1.45, 0.48, 22.83], [2.95, 7.53, 23.14], [3.74, 4.47, 23.42], [2.14, 3.49, 24.36], [2.95, 0.4, 24.68], [1.46, 7.29, 25.1], [4.45, 7.47, 25.02], [5.89, 5.48, 25.35], [5.19, 2.45, 25.51], [0.7, 1.45, 26.66], [3.02, 7.31, 26.86], [5.14, 6.32, 27.52], [4.74, 13.74, 7.5], [3.26, 12.21, 7.9], [1.7, 9.71, 7.4], [0.14, 0.54, 8.93], [5.84, 14.24, 9.29], [4.6, 12.33, 9.79], [1.6, 12.49, 9.52], [0.23, 10.46, 9.95], [3.75, 16.35, 10.17], [2.21, 15.38, 11.24], [3.06, 12.27, 11.57], [4.54, 10.33, 11.8], [1.56, 10.48, 11.88], [0.01, 17.4, 12.15], [5.19, 14.38, 12.37], [0.74, 13.36, 13.48], [5.93, 10.29, 13.71], [1.45, 17.29, 14.03], [4.41, 17.29, 14.03], [2.96, 15.43, 14.34], [3.7, 12.37, 14.58], [2.22, 11.38, 15.68], [5.93, 17.18, 15.92], [1.51, 15.31, 16.23], [4.48, 15.31, 16.23], [5.93, 13.45, 16.55], [5.19, 10.39, 16.78], [0.74, 9.4, 17.88], [2.96, 15.2, 18.12], [1.45, 13.34, 18.43], [4.41, 13.34, 18.43], [2.96, 11.47, 18.75], [0.74, 17.27, 18.99], [5.19, 16.28, 20.09], [5.93, 13.22, 20.32], [1.51, 11.36, 20.64], [4.48, 11.36, 20.64], [5.93, 9.49, 20.95], [2.22, 15.29, 21.19], [3.66, 14.28, 22.35], [3.01, 11.3, 22.54], [1.44, 9.4, 22.96], [4.44, 9.38, 22.87], [-0.01, 16.29, 23.11], [0.92, 13.31, 23.41], [5.19, 12.43, 24.34], [-0.0, 9.37, 24.78], [4.52, 16.16, 25.03], [1.47, 16.19, 24.95], [2.88, 14.46, 25.59], [2.69, 11.49, 25.7], [4.25, 11.37, 27.09], [0.0, 16.33, 26.86], [0.94, 14.16, 27.31], [1.95, 6.74, 46.34], [4.91, 5.9, 46.35], [3.46, 4.84, 45.64], [-0.27, 7.3, 45.11], [4.05, 8.79, 44.9], [1.1, 3.77, 44.73], [4.11, 5.89, 43.54], [0.99, 6.79, 43.55], [2.66, 8.13, 43.39], [0.72, 5.12, 42.36], [2.32, 3.8, 42.02], [5.13, 8.76, 41.94], [2.19, 6.69, 40.98], [5.26, 5.7, 40.92], [3.65, 4.37, 40.47], [-0.25, 7.32, 39.67], [4.06, 8.65, 39.22], [1.21, 3.73, 39.16], [4.17, 5.79, 38.22], [1.1, 6.78, 38.17], [2.71, 8.11, 37.72], [0.69, 5.16, 36.91], [2.3, 3.83, 36.46], [5.15, 8.74, 36.41], [2.19, 6.69, 35.46], [5.26, 5.7, 35.41], [3.65, 4.37, 34.96], [-0.25, 7.32, 34.16], [4.06, 8.65, 33.71], [1.21, 3.73, 33.65], [4.15, 5.76, 32.72], [1.12, 6.82, 32.68], [2.72, 8.18, 32.22], [0.82, 5.17, 31.51], [2.21, 3.71, 30.68], [5.1, 8.8, 31.07], [2.37, 6.74, 29.99], [5.47, 5.78, 30.09], [3.95, 4.53, 29.53], [5.8, 7.56, 28.9], [4.26, 8.7, 28.31], [2.19, 4.47, 27.62], [1.95, 0.83, 46.34], [4.91, -0.01, 46.35], [3.46, 16.66, 45.64], [-0.27, 1.39, 45.11], [4.05, 2.88, 44.9], [1.1, 15.59, 44.73], [4.11, -0.02, 43.54], [0.99, 0.88, 43.55], [2.66, 2.22, 43.39], [0.72, 16.93, 42.36], [2.32, 15.62, 42.02], [5.13, 2.85, 41.94], [2.19, 0.78, 40.98], [5.26, -0.21, 40.92], [3.65, 16.19, 40.47], [-0.25, 1.41, 39.67], [4.06, 2.74, 39.22], [1.21, 15.55, 39.16], [4.17, -0.12, 38.22], [1.1, 0.87, 38.17], [2.71, 2.2, 37.72], [0.69, 16.97, 36.91], [2.3, 15.65, 36.46], [5.15, 2.83, 36.41], [2.19, 0.78, 35.46], [5.26, -0.21, 35.41], [3.65, 16.19, 34.96], [-0.25, 1.41, 34.16], [4.06, 2.74, 33.71], [1.21, 15.55, 33.65], [4.18, -0.13, 32.66], [1.1, 0.87, 32.66], [2.69, 2.16, 32.2], [0.68, 16.94, 31.34], [2.23, 15.59, 30.88], [5.23, 2.88, 31.02], [2.32, 0.82, 30.02], [5.48, 17.13, 29.7], [3.74, 16.15, 29.55], [0.84, 2.81, 28.86], [5.11, 3.57, 28.26], [2.9, 17.05, 27.43], [1.95, 12.65, 46.34], [4.91, 11.81, 46.35], [3.46, 10.75, 45.64], [-0.27, 13.21, 45.11], [4.05, 14.7, 44.9], [1.1, 9.68, 44.73], [4.11, 11.8, 43.54], [0.99, 12.7, 43.55], [2.66, 14.04, 43.39], [0.72, 11.02, 42.36], [2.32, 9.71, 42.02], [5.13, 14.67, 41.94], [2.19, 12.6, 40.98], [5.26, 11.61, 40.92], [3.65, 10.28, 40.47], [-0.25, 13.23, 39.67], [4.06, 14.56, 39.22], [1.21, 9.64, 39.16], [4.17, 11.7, 38.22], [1.1, 12.69, 38.17], [2.71, 14.02, 37.72], [0.69, 11.06, 36.91], [2.3, 9.74, 36.46], [5.15, 14.65, 36.41], [2.19, 12.6, 35.46], [5.26, 11.61, 35.41], [3.65, 10.28, 34.96], [-0.25, 13.23, 34.16], [4.06, 14.56, 33.71], [1.21, 9.64, 33.65], [4.16, 11.7, 32.71], [1.11, 12.67, 32.65], [2.7, 13.98, 32.19], [0.63, 11.09, 31.34], [2.21, 9.75, 30.93], [5.14, 14.45, 30.94], [2.14, 12.58, 29.85], [5.25, 11.47, 29.75], [3.59, 10.24, 29.42], [-0.27, 13.26, 28.54], [4.36, 14.71, 28.11], [1.3, 9.37, 27.9]], "largest_force_eV_per_A": 0.06}, "notes_on_the_results": {"warnings": ["LaOS's bare levels, and so the dipole, are those of its partly filled plane, and may be far from a real surface's. So may the line-up, where the crystals hardly bond.", "The joined cell has rearranged, moving an atom of S in LaOS by 1.2 Å and an atom of S in ZrOS by 2.4 Å, and another search could end elsewhere.", "The crystals have begun to react or mix, and the values include that. These atoms have lost at least half of their shortest bonds to their own crystal, and are bonded to the other: 1 S of ZrOS (from Zr to La).", "Alone, the slab of LaOS has rearranged, moving an atom of S by 1.2 Å. Its bare levels are that slab's, and the work is measured against it."]}, "run_times": ["structure search with the learned potential PET-MAD and D3 (234 atoms): 857 s on 16 vCPUs (AMD EPYC).", "r²SCAN+rVV10 potentials and edges of a bulk crystal in our DFT code, 2 runs (12 atoms): 5 to 8 s each on 16 vCPUs (AMD EPYC).", "HSE06 band edges of a bulk crystal in our DFT code, 2 runs (12 atoms): 12 s each on 16 vCPUs (AMD EPYC).", "r²SCAN+rVV10 relaxation of a slab in our DFT code, 7 runs (108 to 234 atoms): 156 to 3,877 s each on 16 vCPUs (AMD EPYC).", "r²SCAN+rVV10 single point of a slab in our DFT code, 7 runs (108 to 234 atoms): 86 to 467 s each on 16 vCPUs (AMD EPYC, Intel Xeon)."]}